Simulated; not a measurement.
{"series": "Ordered monolayers: R = butyl; bare Mo(110); 4.09 molecules per nm²", "what_changes": "the head", "about": "These values are gathered from the members' own records, and the series may have further members that aren't given here. A pair of members is compared in the methods that have both. The methods disagree on it if two put it in opposite orders, each by more than any stated margin, and it's otherwise too close to tell if one is within that margin. Signs are counted likewise. A percentage is null where the mean size is within the margin. Agreement between methods doesn't show that they're right.", "quantities": [{"quantity": "the energy of the equation, per molecule, in eV", "methods_and_checks": ["Plane-wave PAW DFT in VASP 6.6.1, at 0 K with no vibrations. rev-vdW-DF2 relaxed the structures, and r²SCAN+rVV10, optB88-vdW and BEEF-vdW are single points on those. These calculations missed our marks against measured monolayers, as their changes of work function are off by 69 to 87%, mostly too negative, and their energies are unchecked. A second, harder search of 55 random layers found a packing over 0.1 eV lower for 3 of them, by up to 0.3 eV (16%). It moved their changes of work function, which depend strongly on the packing, by about 0.14 eV (12%) on average, and by up to 1.6 eV."], "members": [{"member": "R–COOH → RCOO* + ½ H₂", "note": "A carboxylate has bent over, and binds through its carbon too, with two single C–O bonds. Its dipole is unlike the upright form's.", "rev-vdW-DF2": -2.57, "r²SCAN+rVV10": -2.7, "optB88-vdW": -2.72, "BEEF-vdW": -1.93}, {"member": "R–C≡CH → RCC* + ½ H₂", "rev-vdW-DF2": -3.63, "r²SCAN+rVV10": -3.88, "optB88-vdW": -3.56, "BEEF-vdW": -3.12}, {"member": "R–NH₂ → RNH₂*", "rev-vdW-DF2": -1.3, "r²SCAN+rVV10": -1.36, "optB88-vdW": -1.42, "BEEF-vdW": -0.91}, {"member": "R–OH → RO* + ½ H₂", "rev-vdW-DF2": -1.96, "r²SCAN+rVV10": -2.06, "optB88-vdW": -2.12, "BEEF-vdW": -1.61}, {"member": "R–PO(OH)₂ → RPO₃* + H₂", "rev-vdW-DF2": -3.51, "r²SCAN+rVV10": -3.7, "optB88-vdW": -3.77, "BEEF-vdW": -3.09}, {"member": "R–PO(OH)₂ → RPO₃H* + ½ H₂", "rev-vdW-DF2": -2.98, "r²SCAN+rVV10": -3.2, "optB88-vdW": -3.2, "BEEF-vdW": -2.44}, {"member": "R–SH → RS* + ½ H₂", "rev-vdW-DF2": -2.75, "r²SCAN+rVV10": -2.93, "optB88-vdW": -2.78, "BEEF-vdW": -2.39}, {"member": "R–SO₃H → RSO₃* + ½ H₂", "rev-vdW-DF2": -2.77, "r²SCAN+rVV10": -3.0, "optB88-vdW": -3.0, "BEEF-vdW": -2.4}], "agreement": {"margin": 0.1, "all methods": {"on_each_member's_sign": {"agree": 8, "disagree": 0}, "on_each_pair's_order": {"agree": 23, "disagree": 1, "too_close_to_tell": 4}}, "r²SCAN+rVV10 against rev-vdW-DF2": {"on_each_member's_sign": {"agree": 8, "disagree": 0}, "on_each_pair's_order": {"agree": 27, "disagree": 0, "too_close_to_tell": 1}, "mean_difference": -0.17, "mean_absolute_difference_as_percent_of_the_mean_size": 6.3, "mean_absolute_difference_in_changes_between_members_as_percent_of_their_mean_size": 8.9}, "optB88-vdW against rev-vdW-DF2": {"on_each_member's_sign": {"agree": 8, "disagree": 0}, "on_each_pair's_order": {"agree": 25, "disagree": 1, "too_close_to_tell": 2}, "mean_difference": -0.138, "mean_absolute_difference_as_percent_of_the_mean_size": 5.8, "mean_absolute_difference_in_changes_between_members_as_percent_of_their_mean_size": 14.3}, "BEEF-vdW against rev-vdW-DF2": {"on_each_member's_sign": {"agree": 8, "disagree": 0}, "on_each_pair's_order": {"agree": 24, "disagree": 0, "too_close_to_tell": 4}, "mean_difference": 0.447, "mean_absolute_difference_as_percent_of_the_mean_size": 16.7, "mean_absolute_difference_in_changes_between_members_as_percent_of_their_mean_size": 13.4}}}, {"quantity": "the change of work function, in eV", "methods_and_checks": ["Plane-wave PAW DFT in VASP 6.6.1, at 0 K with no vibrations. rev-vdW-DF2 relaxed the structures, and r²SCAN+rVV10, optB88-vdW and BEEF-vdW are single points on those. These calculations missed our marks against measured monolayers, as their changes of work function are off by 69 to 87%, mostly too negative, and their energies are unchecked. A second, harder search of 55 random layers found a packing over 0.1 eV lower for 3 of them, by up to 0.3 eV (16%). It moved their changes of work function, which depend strongly on the packing, by about 0.14 eV (12%) on average, and by up to 1.6 eV."], "members": [{"member": "R–COOH → RCOO* + ½ H₂", "note": "A carboxylate has bent over, and binds through its carbon too, with two single C–O bonds. Its dipole is unlike the upright form's.", "rev-vdW-DF2": -0.8, "r²SCAN+rVV10": -0.84, "optB88-vdW": -0.74, "BEEF-vdW": -0.63}, {"member": "R–C≡CH → RCC* + ½ H₂", "rev-vdW-DF2": -0.88, "r²SCAN+rVV10": -0.91, "optB88-vdW": -0.84, "BEEF-vdW": -0.72}, {"member": "R–NH₂ → RNH₂*", "rev-vdW-DF2": -2.5, "r²SCAN+rVV10": -2.61, "optB88-vdW": -2.5, "BEEF-vdW": -2.44}, {"member": "R–OH → RO* + ½ H₂", "rev-vdW-DF2": -1.97, "r²SCAN+rVV10": -2.05, "optB88-vdW": -1.95, "BEEF-vdW": -1.85}, {"member": "R–PO(OH)₂ → RPO₃* + H₂", "rev-vdW-DF2": -1.43, "r²SCAN+rVV10": -1.42, "optB88-vdW": -1.37, "BEEF-vdW": -1.21}, {"member": "R–PO(OH)₂ → RPO₃H* + ½ H₂", "rev-vdW-DF2": -2.62, "r²SCAN+rVV10": -2.7, "optB88-vdW": -2.58, "BEEF-vdW": -2.44}, {"member": "R–SH → RS* + ½ H₂", "rev-vdW-DF2": -1.94, "r²SCAN+rVV10": -2.01, "optB88-vdW": -1.9, "BEEF-vdW": -1.78}, {"member": "R–SO₃H → RSO₃* + ½ H₂", "rev-vdW-DF2": -2.94, "r²SCAN+rVV10": -3.04, "optB88-vdW": -2.91, "BEEF-vdW": -2.75}], "agreement": {"margin": 0.3, "all methods": {"on_each_member's_sign": {"agree": 8, "disagree": 0}, "on_each_pair's_order": {"agree": 25, "disagree": 0, "too_close_to_tell": 3}}, "r²SCAN+rVV10 against rev-vdW-DF2": {"on_each_member's_sign": {"agree": 8, "disagree": 0}, "on_each_pair's_order": {"agree": 25, "disagree": 0, "too_close_to_tell": 3}, "mean_difference": -0.0625, "mean_absolute_difference_as_percent_of_the_mean_size": 3.4, "mean_absolute_difference_in_changes_between_members_as_percent_of_their_mean_size": 4.9}, "optB88-vdW against rev-vdW-DF2": {"on_each_member's_sign": {"agree": 8, "disagree": 0}, "on_each_pair's_order": {"agree": 25, "disagree": 0, "too_close_to_tell": 3}, "mean_difference": 0.0362, "mean_absolute_difference_as_percent_of_the_mean_size": 1.9, "mean_absolute_difference_in_changes_between_members_as_percent_of_their_mean_size": 2.4}, "BEEF-vdW against rev-vdW-DF2": {"on_each_member's_sign": {"agree": 8, "disagree": 0}, "on_each_pair's_order": {"agree": 25, "disagree": 0, "too_close_to_tell": 3}, "mean_difference": 0.158, "mean_absolute_difference_as_percent_of_the_mean_size": 8.4, "mean_absolute_difference_in_changes_between_members_as_percent_of_their_mean_size": 5.7}}}]}